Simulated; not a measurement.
{"formula": "AgAsP2Se6", "space_group": "R-3", "property": "orbital make-up of the electronic states", "method": {"name": "r²SCAN+rVV10, with Löwdin's projections of the states", "program": "our DFT code", "known_error": "In our tests on 61 crystals, our DFT code and VASP agreed within 0.05 eV on a centre and 1 point on a share nine times in ten, but another choice of orbitals often changes a share by 10 to 60% of itself, and typically moves a centre by 0.1 eV, or by 0.3 for an early metal's d and 0.7 for a metal's p."}, "notes": ["Our DFT code projects the states on free atoms' orbitals, made orthogonal by Löwdin's method, and our own script averages over energy, so counts and shares are approximate.", "A shell's centre is the mean energy of the middle 80% of its filled states, over all its element's atoms, and its marks are the means around their 10% and 90% points. Its count includes its share of the bonds, so a formally empty shell has one too.", "The shares of the highest filled and the lowest empty state are means over any states that are degenerate with them. Those within 0.3 eV can differ, since a flatter band nearby can outweigh that state.", "The rest of the states lies in shells that aren't named, such as most elements' outer s, or in no orbital, as between the atoms. Most metals' empty p shells aren't projected on, so their neighbours' counts and shares take in part of that weight.", "These states are calculated without spin–orbit coupling, which would split Se 4p.", "The remaining notes are on the crystal's structure and ground state.", "r²SCAN+rVV10 puts Cu's and Ag's filled d levels too high, so such a compound's gap is typically 0.6 to 1.1 eV too narrow, and can close."], "structure": {"cell": {"a": 6.45, "c": 40.553}, "sites": [["Ag", "6c", 0, 0, 0.0857], ["As", "6c", 0, 0, 0.4168], ["P", "6c", 0, 0, 0.2222], ["P", "6c", 0, 0, 0.2773], ["Se", "18f", 0.0029, 0.3559, 0.1271], ["Se", "18f", -0.0009, 0.6547, 0.0409]], "relaxed_in": "r²SCAN+rVV10", "starting_structure": "a guess, made by putting other elements into another crystal's structure, and relaxing or resizing it with learned potentials"}, "values": {"filled_shells": {"Ag 4d": {"electrons_per_atom": 9.9, "centre_eV": -3.18, "lower_mark_eV": -4.0, "upper_mark_eV": -1.5}, "As 4s": {"electrons_per_atom": 2.0, "centre_eV": -10.25, "lower_mark_eV": -14.3, "upper_mark_eV": -1.7}, "As 4p": {"electrons_per_atom": 2.7, "centre_eV": null, "lower_mark_eV": null, "upper_mark_eV": -2.4}, "P 3p": {"electrons_per_atom": 3.0, "centre_eV": null, "lower_mark_eV": null, "upper_mark_eV": -3.0}, "Se 4p": {"electrons_per_atom": 4.4, "centre_eV": -2.94, "lower_mark_eV": -6.6, "upper_mark_eV": -0.6}}, "shares_within_0.3_eV_of_the_valence_band_top_percent": {"Se 4p": 76, "Ag 4d": 15, "As 4s": 3, "P 3p": 2, "As 4p": 1, "the rest": 4}, "shares_within_0.3_eV_of_the_conduction_band_bottom_percent": {"Se 4p": 36, "As 4p": 32, "P 3p": 15, "the rest": 16}, "shares_of_the_highest_filled_state_percent": {"Se 4p": 78, "As 4s": 10, "Ag 4d": 4, "the rest": 6}, "shares_of_the_lowest_empty_state_percent": {"Se 4p": 39, "As 4p": 26, "P 3p": 14, "Ag 4d": 1, "the rest": 20}}, "ground_state": {"method": "r²SCAN+rVV10", "program": "our DFT code", "energy_above_hull_meV_per_atom": 0, "magnetic_order": "none"}, "notes_on_the_results": {"notes": ["Part of As 4p lies far down, among the s bands, which pull its lower mark down to −10.6 eV, and can pull its centre too, which comes out at −4.52 eV, so neither is given as a value.", "Part of P 3p lies far down, among the s bands, which pull its lower mark down to −13.7 eV, and can pull its centre too, which comes out at −6.88 eV, so neither is given as a value.", "Energies are from the valence-band top, and states are counted down to −12 eV, or −17 for As 4s, As 4p, P 3p and Se 4p. A shell may have gaps between its marks, so its centre is a mean and needn't be a level. Weight in a distant band can pull a mark far out, and the centre too."]}, "run_times": {"this_property": ["Our DFT code, r²SCAN+rVV10 single point with density of states (20 atoms, 5×5×5 k-mesh, 10×10×10 k-mesh for the density of states): 81 s on 16 vCPUs (AMD EPYC)."]}}